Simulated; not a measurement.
{"property": "energy of slip along a plane", "host": "InN", "host_structure": "wurtzite", "slip": "slip by 1/3[-1 2 -1 0] on (1 0 -1 0)", "condition": "10×10²⁰ free holes per cm³", "series": ["The slip by 1/3[-1 2 -1 0] on (1 0 -1 0) in wurtzite InN, by free carriers"], "definition": "It's the generalised stacking-fault energy: the excess over the perfect crystal, for each unit of area, as the crystal above a plane slips on that below. Its highest value is the unstable fault energy, and isn't a dislocation's Peierls barrier. On the straight path the atoms and the cell relax only along the normal. Its second half mirrors its first. No atom relaxes along the vector, and the plane keeps its smallest cell, so a lower route may exist. Where the plane has unlike gaps between its layers of atoms, the curve is for one of them, which the structure shows. The carriers have a uniform background of opposite charge in place of dopants, in the neutral crystal's lattice. The smearing weakens their binding, and a deep level can draw only on the carriers of this short cell.", "method": "r²SCAN, with plane waves and PAW, in a leaning periodic cell of 28 atoms with no vacuum, and one slip plane in its 22 Å. The learned potential PET-MAD mapped 143 shifts, up to 1.2 Å to either side of the straight path, in the unstrained neutral crystal. It found no route over 4% lower, and r²SCAN's top fell by under 2% when it was shaken and freed sideways. The plane waves faded out smoothly about a cutoff of 510 eV, with Gaussian smearing of 0.1 eV, and energies are taken to zero width. It was relaxed on 10×7×1 k-points, and its energy is on 23×14×2. The DFT code's search for lower electronic states ran on each final structure, and included magnetic ones. HSE06, PBEsol and LDA repeated the highest points as single points on r²SCAN's structures, at 480, 480 and 480 eV. The structures were scaled by 0.998 for PBEsol and 0.988 for LDA, which brings the pure host to that functional's own volume. HSE06 took the coarser mesh, and its energies add r²SCAN's change from that to the finer one. There is no spin–orbit coupling, and no vibration or temperature. Neighbours are listed out to 2.64 Å, or to 1.22 times the nearest one's distance if that is more.", "known_errors": "The energy of slip hasn't been checked against measurements. Cells half as long again moved six curves' tops by 0.3% on average. A search on a wider grid, with about four times the points, found no lower unbroken path for any of 20 curves drawn at random. The effect of strain or of carriers hasn't been checked against measurements.", "doubts": ["Some of these results are doubtful; see the notes after them."], "geometry_r2SCAN": {"vector_in_the_printed_cells_ang": [-3.548, 0.0, 0.0], "its_length_ang": 3.548, "gap_between_the_atomic_planes_ang": 2.048}, "straight_path": {"highest_energy_mJ_per_m2": {"r2SCAN": 1481, "HSE06": 1615, "PBEsol": 1396, "LDA": 1468}, "agreement": "The methods agree on the sign. They span 219, or 15% of their mean size.", "its_share_of_the_vector": 0.5, "steepest_slope_r2SCAN_GPa": 13.75, "curve_r2SCAN": {"share_of_the_vector": [0.083, 0.167, 0.25, 0.333, 0.417, 0.5], "energy_mJ_per_m2": [67.9, 271, 598, 997, 1343, 1481], "restoring_stress_GPa": [4.6, 9.11, 12.77, 13.5, 8.91, 0.0], "expansion_along_the_normal_ang": [0.0, 0.0, 0.01, 0.04, 0.07, 0.09], "shortest_distance_across_the_plane_ang": ["In–N 2.17", "In–N 2.20", "N–In 2.26", "N–In 2.37", "In–N 2.53", "In–N 2.72"]}, "at_the_highest_point_r2SCAN": {"on_the_coarser_mesh_mJ_per_m2": 1484, "nearest_inequivalent_atoms": [{"element": "In", "height_ang": -1.06, "neighbours_ang": "1 N at 2.172, 2 N at 2.192", "bader_charge_e": 1.54}, {"element": "N", "height_ang": -0.97, "neighbours_ang": "1 In at 2.172, 2 In at 2.231", "bader_charge_e": -1.49}, {"element": "N", "height_ang": 0.88, "neighbours_ang": "1 In at 2.172, 2 In at 2.231", "bader_charge_e": -1.49}, {"element": "In", "height_ang": 0.97, "neighbours_ang": "1 N at 2.172, 2 N at 2.192", "bader_charge_e": 1.54}, {"element": "In", "height_ang": 2.04, "neighbours_ang": "1 N at 2.156, 1 N at 2.170, 2 N at 2.231", "bader_charge_e": 1.51}, {"element": "N", "height_ang": 2.06, "neighbours_ang": "1 In at 2.156, 1 In at 2.170, 2 In at 2.192", "bader_charge_e": -1.49}], "cell_ang": [[3.548, 0.0, 0.0], [0.0, 5.722, 0.0], [0.0, 0.0, 21.597]], "atoms_ang": ["In 0.000 0.006 0.974", "N 0.000 3.558 0.970", "In 1.774 2.868 1.993", "N 1.774 0.697 2.003", "In 1.774 0.006 4.048", "N 1.774 3.558 4.041", "In 0.000 2.868 5.064", "N 0.000 0.697 5.079", "In 0.000 0.006 7.121", "N 0.000 3.558 7.107", "In 1.774 2.868 8.193", "N 1.774 0.697 8.284", "In 0.000 0.006 10.228", "N 0.000 3.558 10.137", "In 1.774 2.868 11.300", "N 1.774 0.697 11.314", "In 1.774 0.006 13.356", "N 1.774 3.558 13.342", "In 0.000 2.868 14.372", "N 0.000 0.697 14.380", "In 0.000 0.006 16.428", "N 0.000 3.558 16.418", "In 1.774 2.868 17.446", "N 1.774 0.697 17.451", "In 1.774 0.006 19.499", "N 1.774 3.558 19.493", "In 0.000 2.868 20.519", "N 0.000 0.697 20.524"]}}, "perfect_crystal_r2SCAN": {"space_group": "P6_3mc (186)", "unstrained_cell_to_which_the_indices_refer": {"a_ang": 3.548, "b_ang": 3.548, "c_ang": 5.722, "alpha": 90.0, "beta": 90.0, "gamma": 120.0}, "bulk_modulus_at_fixed_shape_and_sites_GPa": 140, "unstrained_gap_eV": 0.08, "atoms": [{"element": "In", "neighbours_ang": "3 N at 2.162, 1 N at 2.170", "bader_charge_e": 1.56}, {"element": "N", "neighbours_ang": "3 In at 2.162, 1 In at 2.170", "bader_charge_e": -1.53}]}, "notes_on_the_results": {"doubts": ["In HSE06 the DFT code warned of excitonic_instability and gap_may_close. That is a numerical caution on a cell with little or no gap, and not a finding."]}, "run_times": ["r²SCAN relaxation of the perfect crystal, in the DFT code (4 atoms): 14 s on 8 vCPUs (AMD EPYC).", "a search of paths of slip on the learned potential PET-MAD (16 atoms): 24 s on 16 vCPUs (AMD EPYC).", "r²SCAN single points of the perfect crystal, in the DFT code (28 atoms): 521 s on 8 vCPUs (AMD EPYC 9755).", "r²SCAN relaxations and single points along a slip, in the DFT code, 7 runs (28 atoms): 219 to 454 s each on 16 vCPUs (AMD EPYC, AMD EPYC 9755, Intel Xeon, Intel Xeon 6975P-C).", "HSE06 single points on r²SCAN's structures, in the DFT code (28 atoms): 1,165 s on 16 vCPUs (Intel Xeon 6975P-C).", "PBEsol search for the perfect crystal's volume, in the DFT code (4 atoms): 5 s on 8 vCPUs (AMD EPYC).", "PBEsol single points on r²SCAN's structures, in the DFT code (28 atoms): 223 s on 16 vCPUs (Intel Xeon 6975P-C).", "LDA search for the perfect crystal's volume, in the DFT code (4 atoms): 6 s on 8 vCPUs (AMD EPYC).", "LDA single points on r²SCAN's structures, in the DFT code (28 atoms): 232 s on 16 vCPUs (Intel Xeon 6975P-C)."]}